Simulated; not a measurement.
{"formula": "FrCuAlF6", "space_group": "Imma", "property": "magnetic ground state among collinear orders", "method": {"name": "r²SCAN", "program": "dft", "known_error": "On insulators without a U in our tests, it told rightly whether a magnet has a net moment or is an antiferromagnet in 124 of 135, missed measured ordered moments by 0.4 μB on average, and gave an order to 9 of 22 that really have none."}, "notes": ["The moments are spins alone, and a site's is that within a sphere whose radius is about 0.4 of its atom's shortest bond.", "The values with spin–orbit coupling rest on a further run, with no atom moved and the spins started along c. All the others leave it out.", "Nearly all the compounds of Fr from which the hull is built are copies of like elements' compounds, so a missing competing phase is likelier than usual."], "caution": "Some of these results are doubtful; see the notes after them.", "structure": {"cell": {"a": 7.081, "b": 7.161, "c": 10.328}, "sites": [["Fr", "4e", 0, 0.25, 0.6293], ["Cu", "4c", 0.25, 0.25, 0.25], ["Al", "4a", 0, 0, 0], ["F", "4e", 0, 0.25, 0.3169], ["F", "4e", 0, 0.25, 0.9548], ["F", "16j", 0.1797, 0.041, 0.1187]], "relaxed_in": "r²SCAN", "starting_structure": "a guess, made by putting other elements into another crystal's structure, with its cell estimated from like compounds, by learned potentials and a fit to DFT's volumes"}, "values": {"magnetic_order": "antiferromagnetic", "kind_of_order_is_decided_in_this_method": true, "net_moment_μB_per_formula_unit": 0.0, "site_moments_μB": {"Cu": [0.78, -0.78]}, "with_spin_orbit": {"sizes_of_spin_moments_μB": {"Cu": 0.78}}, "without_it_on_the_same_k_points": {"sizes_of_spin_moments_μB": {"Cu": 0.78}}, "list_of_orders": [{"order": "spins opposed in all of the Cu–Cu pairs at 3.53 Å, none at 6.29 Å and none at 7.16 Å", "energy_meV_per_magnetic_atom": -25}, {"order": "spins opposed in all of the Cu–Cu pairs at 3.53 Å, half at 6.29 Å and all at 7.16 Å", "energy_meV_per_magnetic_atom": -25}, {"order": "the ground state's order (spins opposed in all of the Cu–Cu pairs at 3.53 Å, all at 6.29 Å and none at 7.16 Å)", "energy_meV_per_magnetic_atom": -25}, {"order": "spins opposed in half of the Cu–Cu pairs at 3.53 Å, half at 6.29 Å and none at 7.16 Å", "energy_meV_per_magnetic_atom": -12.4}, {"order": "parallel spins", "energy_meV_per_magnetic_atom": 0}]}, "ground_state": {"method": "r²SCAN", "program": "dft", "energy_above_hull_meV_per_atom": 0}, "notes_on_the_results": {"notes": ["By their coarse meshes of k-points, the list's energies can be several meV off.", "Spins are opposed in all of the Cu–Cu pairs at 3.54 Å. The spins form alternating (101) layers, 2.9 Å apart.", "This is the lowest state found from nine collinear starts. The list's distances and energies, per Cu, are from rougher runs with fewer k-points, on the structure relaxed from parallel spins. With the two compared states relaxed and with the full k-points, this state lies 26 meV per Cu below parallel spins. The order that is lowest in the list has no final run to set against this one, so the pattern of the opposed spins is in doubt. The list leaves out further states, from −12.3 up.", "Without a U, the gap in r²SCAN of a compound with moments on an open d shell can be several times too narrow."]}}